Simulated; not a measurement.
{"formula": "RbCeAgSe3", "space_group": "Cmcm", "property": "Bader charges", "method": {"name": "r²SCAN+rVV10, with Bader's analysis of the density", "program": "our DFT code", "known_error": "In our tests on over 100 crystals, our DFT code's and VASP's mean charges of an element differed by 0.01 e in the median, and by about 0.3 e at most, in perchlorates, where our DFT code's match a calculation with all the electrons."}, "notes": ["A Bader charge is not an oxidation state: in a salt it's usually smaller, and in an alloy it also counts how the atoms share the space.", "Our own script averages the atoms' charges, and gives any maximum of the density on a bond between two like atoms of a non-metal or metalloid to those atoms.", "The remaining notes are on the crystal's structure and ground state.", "r²SCAN leaves the 4f electron of trivalent Ce at the Fermi level, which can make an insulator a metal. A partly filled 4f shell has several states in r²SCAN, and a calculation can end in one that is up to 0.1 eV per atom above the lowest.", "r²SCAN+rVV10 puts Cu's and Ag's filled d levels too high, so such a compound's gap is typically 0.6 to 1.1 eV too narrow, and can close."], "caution": "The crystal's structure or ground state is in some doubt; see the notes after the results.", "structure": {"cell": {"a": 4.269, "b": 14.752, "c": 10.89}, "sites": [["Rb", "4c", 0, 0.2537, 0.25], ["Ag", "4c", 0, 0.5404, 0.25], ["Ce", "4a", 0, 0, 0], ["Se", "4c", 0, 0.9344, 0.25], ["Se", "8f", 0, 0.3725, 0.5432]], "relaxed_in": "r²SCAN+rVV10", "starting_structure": "a guess, made by putting other elements into another crystal's structure, and relaxing or resizing it with learned potentials"}, "values": {"mean_charges_e": {"Rb": 0.81, "Ag": 0.17, "Ce": 1.83, "Se": -0.94}, "mean_basin_volumes_Å3": {"Rb": 27.7, "Ag": 20.9, "Ce": 19.4, "Se": 34.5}}, "ground_state": {"method": "r²SCAN+rVV10", "program": "our DFT code", "energy_above_hull_meV_per_atom": 0, "magnetic_order": "none"}, "notes_on_the_results": {"notes": ["The remaining notes are on the crystal's structure and ground state.", "Its Ce comes out tetravalent, with no moment, which is doubtful in a compound without N, O, F or Cl: in our tests Ce was trivalent in all 30 such compounds that had a gap and a measured structure, though most of their formulas ask for that. So the real crystal, if it exists, may have moments on Ce, and then a narrower gap or none, whatever the method's usual error."]}, "run_times": {"this_property": ["Our DFT code, r²SCAN+rVV10 single point with Bader charges (12 atoms, 120 k-points): 78 s on 4 vCPUs (AMD EPYC)."]}}